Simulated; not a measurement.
{"formula": "Lu3Y13O24", "space_group": "C2", "property": "effective masses", "method": {"name": "r²SCAN without spin–orbit coupling or phonons, as the bare bands' conductivity masses, averaged over each edge's carriers at 300 K", "program": "The DFT code and BoltzTraP2 26.3.1", "known_error": "We have no test on bands as narrow as its holes', whose masses depend strongly on the functional, and whose real carriers often hop as small polarons, while in our tests the electrons' masses of 12 semiconductors were 8% off HSE06's."}, "notes": ["A carrier's mass is the harmonic mean over directions.", "The distance to the next band is the least at one k-point, among the states within 0.1 eV of the edge.", "r²SCAN puts lutetium's filled 4f level too high, so it may form the valence top here or mix into it, where a real crystal's doesn't.", "Coordinates of k are in the reciprocal axes of the conventional cell.", "The remaining notes are on the crystal's structure and ground state.", "The gap in r²SCAN is typically 20 to 30% too narrow, by our tests."], "values": {"electron_mass_mₑ": 0.56, "electron_masses_by_direction_mₑ": {"at 9° from the normal to the bc plane": 0.56, "across that direction": 0.55}, "electron_density_of_states_mass_mₑ": 0.54, "effective_density_of_conduction_states_at_300_K_per_cm3": 1e+19, "conduction_bottom_at": "Γ", "distance_to_the_next_conduction_band_eV": 0.51, "hole_mass_mₑ": 4.8, "hole_masses_by_direction_mₑ": {"at 3° from c": 2.6, "along b": 6.8, "at 3° from the normal to the bc plane": 11}, "hole_density_of_states_mass_mₑ": 6.4, "effective_density_of_valence_states_at_300_K_per_cm3": 4.1e+20, "valence_top_at": "near k = (0.37, 0, 0)", "distance_to_the_next_valence_band_eV": 0.0}, "structure": {"cell": {"a": 14.93, "b": 10.558, "c": 10.562, "beta": 134.95}, "sites": [["Lu", "2a", 0, 0, 0], ["Lu", "4c", 0.2496, 0.0335, 0.5321], ["Y", "2a", 0, 0.502, 0], ["Y", "2b", 0, 0.0647, 0.5], ["Y", "2b", 0, 0.5656, 0.5], ["Y", "4c", 0.0315, 0.2825, 0.7822], ["Y", "4c", 0.033, 0.7838, 0.2826], ["Y", "4c", 0.2493, 0.0328, 0.0323], ["Y", "4c", 0.2483, 0.2821, 0.2506], ["Y", "4c", 0.2503, 0.784, 0.2519], ["O", "4c", 0.1067, 0.1515, 0.0104], ["O", "4c", 0.1088, 0.4128, 0.7073], ["O", "4c", 0.1105, 0.6533, 0.2095], ["O", "4c", 0.1107, 0.9132, 0.5118], ["O", "4c", 0.1187, 0.8817, 0.9805], ["O", "4c", 0.1209, 0.6857, 0.7612], ["O", "4c", 0.1217, 0.1824, 0.4787], ["O", "4c", 0.1215, 0.3848, 0.2653], ["O", "4c", 0.1516, 0.1425, 0.7814], ["O", "4c", 0.151, 0.9285, 0.2814], ["O", "4c", 0.1516, 0.4231, 0.0222], ["O", "4c", 0.1528, 0.6403, 0.5207]], "relaxed_in": "r²SCAN", "starting_structure": "a guess, made by putting other elements into another crystal's structure, and relaxing or resizing it with learned potentials"}, "ground_state": {"method": "r²SCAN", "program": "dft", "energy_above_hull_meV_per_atom": 2, "magnetic_order": "none"}, "run_times": {"this_property": ["r²SCAN single point with band energies, 5 runs (40 atoms, 24 k-points): from 44 s (bands at 32 k-points) to 3.0 min (bands at 320 k-points) on 16 vCPUs (AMD EPYC), summing to 12 min.", "BoltzTraP2, band interpolation and Boltzmann transport (40 atoms, 14 bands, 415 irreducible k-points): 11 s on 4 vCPUs (Intel Xeon).", "Together these used 3.3 vCPU-hours."]}}